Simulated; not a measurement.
{"formula": "CaCu2P4", "space_group": "Fddd", "property": "plasma frequency and Fermi velocity", "method": {"name": "r²SCAN", "program": "The DFT code and BoltzTraP2 26.3.1", "known_error": "In our tests on 28 metals, its plasma frequencies missed the measured ones by 13% in the median and were mostly too high, most of all in the magnets Fe and FeSn, at 1.7 and 2.6 times the measured."}, "notes": ["BoltzTraP2 interpolated the bands from 408 irreducible k-points. The sums over the Fermi surface are at 300 K, without spin–orbit coupling. The plasma frequency is Drude's, unscreened. All electrons are taken to have one mean free path λ, which isn't calculated. Correlations that make electrons heavier are left out."], "structure": {"origin_choice": 2, "cell": {"a": 5.248, "b": 9.541, "c": 19.56}, "sites": [["Ca", "8a", 0.125, 0.125, 0.125], ["Cu", "16g", 0.125, 0.125, 0.4984], ["P", "32h", 0.0499, 0.3066, 0.5737]], "relaxed_in": "r²SCAN", "starting_structure": "a guess, made by putting other elements into another crystal's structure, and relaxing or resizing it with learned potentials"}, "values": {"plasma_frequency_eV": 1.51, "rms_fermi_velocity_1e5_m_per_s": 3.28, "resistivity_times_mean_free_path_1e-16_ohm_m2": 79.3, "lowest_plasma_frequency_eV": 1.35, "highest_plasma_frequency_eV": 1.69, "resistivity_times_mean_free_path_along_best_axis_1e-16_ohm_m2": 71.7, "resistivity_times_mean_free_path_along_worst_axis_1e-16_ohm_m2": 96.2}, "ground_state": {"method": "r²SCAN", "program": "dft", "energy_above_hull_meV_per_atom": 35, "magnetic_order": "none"}, "notes_on_the_results": {"notes": ["The plasma frequency is 1.69 eV along b, 1.46 along a and 1.35 along c, with a root mean square of 1.51. On their own k-mesh, these sums have 0.14 states per eV and atom at the Fermi level.", "The resistivity times λ is 71.7 × 10⁻¹⁶ Ω m² along b, 74.2 along a and 96.2 along c, with a harmonic mean of 79.3."]}, "run_times": {"this_property": ["r²SCAN single point with band energies, 5 runs (14 atoms, 240 k-points): from 11 s (bands at 65 k-points) to 30 s (bands at 320 k-points) on 16 vCPUs (AMD EPYC), summing to 1.8 min.", "BoltzTraP2, band interpolation and Boltzmann transport, 3 runs (14 atoms, 4 bands): from 5 s (65 irreducible k-points) to 8 s (408 irreducible k-points) on 4 vCPUs (AMD EPYC), summing to 19 s.", "Together these used 30 vCPU-minutes."]}}